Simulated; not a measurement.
{"property": "ideal shear strength", "host": "ZrO2", "host_structure": "polar orthorhombic", "load": "shear on (0 0 1) along [0 1 0]", "series": ["Ideal strengths of polar orthorhombic ZrO2", "The ideal strength of polar orthorhombic crystals in shear on (0 0 1) along [0 1 0]"], "definition": "The crystal's (0 0 1) planes, whose normal is z, are sheared evenly towards [0 1 0], which is x, with its atoms and the other five stresses relaxed. The ideal strength is the first peak of the true stress against the engineering strain, along a path that keeps the cell's periodicity and the symmetry that the load leaves. It is an upper bound for a crystal with no defects, and real ones usually fail far below it.", "method": "r²SCAN, PBEsol and RPBE each relaxed the crystal and followed its own path, in VASP 6.6.1 (a patched build), in a cell of 12 atoms with 128 k-points and Gaussian smearing of 0.07 eV. All values are from plane waves to 600 eV and the PAW datasets Zr_sv_GW and O_GW_new. Stresses were corrected for the basis's Pulay stress. An optimiser of ours relaxed whatever the load's symmetry leaves free, until what was left should change the stress by about 1% or 0.02 GPa, though a point, even the peak, can be some 6% high where the crystal is about to give way. The highest point was then nudged, within that symmetry, and relaxed again more tightly. A fall of under 2% or 0.03 GPa isn't counted as a peak. The peak is the highest calculated point, so its strain can be off by half a step, and its stress can be about 2% low. HSE06 is a single point at r²SCAN's peak, on 27 k-points. Its stress is the slope of its energy along that path, with r²SCAN's change to the finer mesh added, so it only estimates its own peak. The runs had no spin. r²SCAN's path was tested near its highest stress, and further back if it was unstable there. The test took the phonons by finite displacements (Phonopy), at Γ alone, and long waves in every direction from the elastic constants under that stress. It misses instabilities at other wavevectors, and any that has healed by that strain. Wavevectors are in the conventional cell's reciprocal vectors. Gaps are those on the k-mesh. There is no spin–orbit coupling, zero-point motion or temperature.", "known_errors": "On the cases calculated so far, the main method missed its check against published measurements, most of them taken from abstracts or at second hand: a crystal's lowest limit in shear differed from the stress at an indenter's first pop-in by 38% (1.9 GPa) at the median of 22 crystals, and was the higher in 12, and the order was right in 83% of the pairs whose measurements differ by over 30%. In a sample of cases, a finer k-mesh with less smearing moved most peaks by under 1%, but several metals' by up to 7%. Where a curve pauses, the mesh can also decide whether that pause counts as the first peak, and so change the value severalfold. Single points in a second code, our DFT code, on the same structures gave most peak stresses within 2%, and all over 1 GPa within 6%. Where PBEsol's peak was estimated in the same way as HSE06's, as a test, it missed that functional's own by 1% at the median, but by over 10% in a few cases.", "peak_stress_GPa": {"r2SCAN": 7.4, "PBEsol": 7.09, "RPBE": 5.52, "HSE06": 7.57}, "agreement": "The methods span 2.05 GPa, or 30% of their mean size.", "strain_at_the_peak_percent": {"r2SCAN": 9.6, "PBEsol": 9.6, "RPBE": 8.8}, "how_the_path_ends": {"r2SCAN": "The stress falls steeply or the crystal gives way between the peak and a strain of 10.1%.", "PBEsol": "The stress passes through a smooth peak.", "RPBE": "The stress falls steeply or the crystal gives way between the peak and a strain of 9.2%."}, "earlier_instability": "In r²SCAN no tested phonon or long wave is clearly unstable at a strain of 9.6%, where the stress is 100% of its highest.", "peak_stress_over_modulus_under_this_load_r2SCAN": 0.086, "unstrained_crystal": {"space_group": "Pca2_1 (29)", "conventional_cell_to_which_the_indices_refer": {"r2SCAN": {"a_ang": 5.286, "b_ang": 5.073, "c_ang": 5.098}, "PBEsol": {"a_ang": 5.258, "b_ang": 5.052, "c_ang": 5.072}, "RPBE": {"a_ang": 5.388, "b_ang": 5.129, "c_ang": 5.166}}, "modulus_under_this_load_from_the_elastic_constants_r2SCAN_GPa": 86, "the_same_from_a_parabola_through_the_path's_first_three_points_r2SCAN_GPa": 86, "structure_r2SCAN": {"cell_ang": [[0.0, -5.286, 0.0], [5.073, 0.0, 0.0], [0.0, 0.0, 5.098]], "atoms_ang": ["Zr 1.352 -0.162 1.270", "Zr 3.721 -5.124 3.819", "Zr 3.721 -2.805 1.270", "Zr 1.352 -2.481 3.819", "O 0.344 -1.934 0.549", "O 4.728 -3.352 3.098", "O 4.728 -4.577 0.549", "O 0.344 -0.709 3.098", "O 2.721 -1.214 0.001", "O 2.352 -4.072 2.551", "O 2.352 -3.857 0.001", "O 2.721 -1.429 2.551"]}}, "path_r2SCAN": {"columns": ["strain_percent", "stress_GPa", "energy_meV_per_atom", "volume_change_percent", "strain_along_z_percent", "the_Zr–O_bond_that_stretches_most_ang", "gap_eV"], "rows": ["0.0 | 0.0 | 0.0 | 0.0 | 0.0 | 2.263 | 4.39", "1.4 | 1.2 | 0.6 | 0.0 | 0.0 | 2.276 | 4.39", "3.5 | 2.99 | 3.7 | 0.1 | 0.0 | 2.299 | 4.35", "5.2 | 4.43 | 8.4 | 0.1 | 0.1 | 2.322 | 4.31", "6.1 | 5.12 | 11.3 | 0.1 | 0.1 | 2.335 | 4.29", "7.0 | 5.8 | 14.7 | 0.2 | 0.1 | 2.348 | 4.26", "8.8 | 7.01 | 22.6 | 0.3 | 0.2 | 2.388 | 4.21", "9.6 | 7.4 | 27.1 | 0.4 | 0.3 | 2.423 | 4.18"]}, "tests_of_stability_r2SCAN": {"columns": ["strain_percent", "lowest_phonon", "stiffness_of_the_softest_long_wave_GPa"], "rows": ["9.6 | 1.66 THz at Γ | 7.9"]}, "path_PBEsol_strain_percent_and_stress_GPa": "0.0 0.0; 1.4 1.15; 3.5 2.84; 5.2 4.22; 6.1 4.89; 7.0 5.55; 8.8 6.73; 9.6 7.09; 10.1 7.04; 10.5 0.82", "path_RPBE_strain_percent_and_stress_GPa": "0.0 0.0; 1.4 1.01; 3.5 2.49; 5.2 3.66; 6.1 4.22; 7.0 4.75; 8.8 5.52; 9.2 5.26", "at_the_highest_stress_r2SCAN": {"space_group": "Pc (7)", "stresses_xx_yy_zz_yz_xz_xy_GPa_tension_positive": [-0.01, 0.0, 0.0, 0.0, 7.4, 0.0], "bonds_in_the_cell_with_their_lengths_unstrained_and_here_ang": ["2 Zr–O: 2.26 to 2.42", "2 Zr–O: 2.16 to 2.24", "2 Zr–O: 2.13 to 2.18", "2 Zr–O: 2.04 to 2.07", "2 Zr–O: 2.27 to 2.30", "2 O–O: 2.56 to 2.59", "2 Zr–O: 2.16 to 2.18", "6 more sets", "2 Zr–O: 2.13 to 2.09", "2 Zr–O: 2.26 to 2.20", "2 Zr–O: 2.16 to 2.09"], "structure": {"cell_ang": [[0.0, -5.272, 0.0], [5.092, 0.0, 0.0], [0.491, 0.0, 5.114]], "atoms_ang": ["Zr 1.435 -0.120 1.303", "Zr 4.077 -5.101 3.821", "Zr 3.832 -2.807 1.264", "Zr 1.681 -2.516 3.860", "O 0.376 -1.866 0.553", "O 5.097 -3.382 3.015", "O 4.852 -4.526 0.458", "O 0.622 -0.770 3.110", "O 2.742 -1.187 0.048", "O 2.634 -4.102 2.583", "O 2.389 -3.806 0.026", "O 2.987 -1.449 2.605"]}}, "gaps_there_on_HSE06's_mesh_eV": {"HSE06": 5.27, "r2SCAN": 4.18}, "run_times": ["r²SCAN relaxation of the crystal, in VASP (12 atoms): 306 s on 32 vCPUs (AMD EPYC).", "r²SCAN relaxations along the path, in VASP, 2 runs (12 atoms): 389 to 1,300 s each on 32 vCPUs (AMD EPYC, Intel Xeon).", "HSE06 single point at the peak, in VASP (12 atoms): 1,030 s on 32 vCPUs (AMD EPYC).", "r²SCAN single point at the peak, in VASP (12 atoms): 26 s on 32 vCPUs (AMD EPYC).", "r²SCAN phonons and stiffness of the unstrained crystal, in VASP (24 atoms): 2,565 s on 32 vCPUs (AMD EPYC).", "r²SCAN phonons and stiffness of the strained crystal, in VASP (12 atoms): 1,363 s on 32 vCPUs (AMD EPYC).", "PBEsol relaxation of the crystal, in VASP (12 atoms): 161 s on 32 vCPUs (AMD EPYC).", "PBEsol relaxations along the path, in VASP (12 atoms): 1,187 s on 32 vCPUs (AMD EPYC).", "RPBE relaxation of the crystal, in VASP (12 atoms): 221 s on 32 vCPUs (AMD EPYC).", "RPBE relaxations along the path, in VASP (12 atoms): 1,027 s on 32 vCPUs (Intel Xeon)."]}